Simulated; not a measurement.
{"formula": "Zr10Si7", "space_group": "P-31m", "property": "orbital make-up of the electronic states", "method": {"name": "r²SCAN, with Löwdin's projections of the states", "program": "our DFT code", "known_error": "In our tests on 61 crystals, our DFT code and VASP agreed within 0.05 eV on a centre and 1 point on a share nine times in ten, but another choice of orbitals often changes a share by 10 to 60% of itself, and typically moves a centre by 0.1 eV, or by 0.3 for an early metal's d and 0.7 for a metal's p."}, "notes": ["Our DFT code projects the states on free atoms' orbitals, made orthogonal by Löwdin's method, and our own script averages over energy, so counts and shares are approximate.", "A shell's centre is the mean energy of the middle 80% of its filled states, over all its element's atoms, and its marks are the means around their 10% and 90% points. Its count includes its share of the bonds, so a formally empty shell has one too.", "Energies are from the Fermi level, and states are counted down to −17 eV. A shell may have gaps between its marks, so its centre is a mean and needn't be a level. Weight in a distant band can pull a mark far out, and the centre too.", "Densities of states are of both spins, and are converged to about 5%, except beside narrow peaks and in dips. Those at the Fermi level are averaged over about 0.1 eV, so beside a steep edge they take in its tail.", "The rest of the states lies in shells that aren't named, such as most elements' outer s, or in no orbital, as between the atoms. Most metals' empty p shells aren't projected on, so their neighbours' counts and shares take in part of that weight."], "structure": {"cell": {"a": 8.102, "c": 5.665}, "sites": [["Zr", "2c", "1/3", "2/3", 0], ["Zr", "2d", "1/3", "2/3", 0.5], ["Zr", "6k", 0.2639, 0, 0.2581], ["Si", "1a", 0, 0, 0], ["Si", "6k", 0.3893, 0, 0.7533]], "relaxed_in": "r²SCAN", "starting_structure": "a guess, made by putting other elements into another crystal's structure, and relaxing or resizing it with learned potentials"}, "values": {"filled_shells": {"Zr 4d": {"electrons_per_atom": 3.1, "centre_eV": -1.83, "lower_mark_eV": -5.5, "upper_mark_eV": -0.3}, "Si 3p": {"electrons_per_atom": 3.0, "centre_eV": -2.56, "lower_mark_eV": -4.4, "upper_mark_eV": -1.0}}, "states_at_the_fermi_level_per_eV_per_atom": 0.43, "mean_states_per_eV_per_atom_in_ranges_from_the_fermi_level": {"−1.5 to 0 eV": 0.77, "−0.3 to 0 eV": 0.64, "0 to 0.3 eV": 0.41, "0 to 1.5 eV": 0.46}, "shares_at_the_fermi_level_percent": {"Zr 4d": 85, "Si 3p": 9, "the rest": 6}, "states_at_the_fermi_level_per_eV_per_atom_of_its_element": {"Zr 4d": 0.63, "Si 3p": 0.089}}, "ground_state": {"method": "r²SCAN", "program": "our DFT code", "energy_above_hull_meV_per_atom": 77, "magnetic_order": "none"}, "notes_on_the_results": {"notes": ["Within 1.5 eV of the Fermi level the density of states, per eV and atom and averaged over about 0.1 eV, is highest (1.04) at the lower end of that range. Within 1.5 eV of the Fermi level it is lowest (0.33) at +1.05 eV."]}, "run_times": {"this_property": ["Our DFT code, r²SCAN single point with density of states (17 atoms, 175 k-points, 1,200-point k-mesh for the density of states): 28 s on 16 vCPUs (AMD EPYC)."]}}